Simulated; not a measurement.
{"material": "amorphous Al₄₈Si₄₇Sr₅ oxynitride with 23% N", "family": "silicate, aluminate and oxynitride glasses", "design": {"Al": 48, "Mg": 0, "Sr": 5, "La": 0, "Y": 0, "Sc": 0, "Ta": 0, "Ti": 0, "nitrogen": 23}, "nominal_atomic_percent": {"Al": 18.95, "Si": 18.55, "Sr": 1.97, "O": 46.61, "N": 13.92}, "method": "One small cell of this glass, which a learned potential quenched from the melt. r²SCAN in the DFT code relaxed the atoms without spin, in a cell whose volume the potential had set, and HSE06 was run on the result. A gap lies between a cell's highest filled and lowest empty levels at Γ, so tail and defect states count. The formation energy is from the elements' crystals and O₂ and N₂ molecules, with no correction. The quench is many orders of magnitude faster than any real melt's, and the glass has no hydrogen or pores, so a deposited film may be denser or lighter. This composition may crystallise, unmix or lose nitrogen when it is really melted.", "check_against_measurements": "None of these values has been checked against measurements.", "atoms_in_the_cell": {"Al": 15, "N": 11, "O": 36, "Si": 14, "Sr": 2}, "shows_crystalline_order": false, "formation_energy_ev_per_atom": -2.552, "r2scan_gap_ev": 3.894, "hse06_gap_ev": 4.849, "relaxation": {"converged": true, "steps": 6, "energy_change_ev": -0.112, "largest_force_left_ev_per_angstrom": 0.063}, "structure_from_the_learned_potential": {"cubic_cell_side_angstrom": 9.934, "positions_angstrom": {"Al": [[4.635, 9.11, 6.756], [0.539, 3.362, 1.151], [0.969, 1.294, 3.275], [3.666, 6.954, 1.52], [9.208, 5.531, 9.546], [9.047, 2.56, 8.09], [7.539, 4.194, 1.521], [7.286, 4.358, 5.939], [7.087, 7.123, 5.593], [0.051, 5.989, 6.463], [5.307, 5.687, 3.499], [5.822, 5.805, 0.331], [0.377, 0.631, 0.07], [1.303, 4.349, 8.287], [9.829, 7.32, 4.189]], "N": [[9.9, 3.708, 9.368], [8.128, 8.104, 4.394], [4.085, 4.235, 3.603], [2.921, 2.544, 5.728], [4.319, 9.62, 8.543], [0.579, 6.11, 8.33], [0.69, 2.925, 4.159], [5.55, 1.175, 3.002], [2.764, 9.767, 6.464], [2.769, 0.839, 3.594], [2.164, 7.208, 0.555]], "O": [[9.767, 5.537, 4.359], [6.208, 0.24, 0.437], [5.617, 2.873, 5.338], [5.929, 8.062, 6.467], [0.15, 9.024, 0.744], [3.225, 6.654, 7.98], [0.338, 2.148, 6.808], [3.846, 2.455, 1.476], [7.002, 2.57, 1.125], [6.408, 5.357, 2.124], [7.966, 0.297, 2.424], [5.337, 5.131, 8.669], [9.864, 0.197, 4.179], [4.348, 7.065, 3.085], [4.175, 4.828, 6.305], [1.572, 8.599, 8.319], [8.01, 3.625, 4.519], [3.882, 9.715, 1.326], [0.94, 7.722, 2.905], [4.865, 0.514, 5.462], [9.134, 3.979, 2.208], [1.09, 4.468, 6.472], [0.611, 1.65, 1.551], [7.587, 3.252, 7.354], [8.182, 5.9, 6.54], [7.433, 0.794, 4.954], [1.908, 4.182, 1.749], [8.995, 1.008, 8.883], [7.514, 5.129, 9.916], [2.983, 4.054, 8.517], [1.865, 1.026, 9.057], [9.513, 6.484, 1.012], [0.563, 7.493, 5.805], [4.166, 5.193, 1.086], [5.138, 7.566, 0.419], [6.294, 5.647, 4.966]], "Si": [[1.881, 7.1, 8.834], [6.739, 1.086, 1.753], [3.954, 5.199, 7.864], [4.908, 9.206, 0.143], [0.677, 7.638, 1.33], [3.464, 3.989, 2.033], [5.986, 1.411, 4.632], [3.179, 0.9, 5.257], [2.636, 9.867, 8.171], [9.402, 4.039, 3.859], [8.303, 9.707, 3.94], [4.105, 3.665, 5.179], [1.246, 2.984, 5.74], [3.927, 1.046, 2.376]], "Sr": [[9.833, 9.6, 6.719], [5.666, 2.532, 8.837]]}}, "structure_relaxed_by_dft": {"cubic_cell_side_angstrom": 9.934, "positions_angstrom": {"Al": [[4.606, 9.05, 6.747], [0.547, 3.372, 1.144], [0.976, 1.312, 3.268], [3.636, 6.955, 1.542], [9.198, 5.536, 9.543], [9.054, 2.54, 8.09], [7.539, 4.208, 1.54], [7.295, 4.358, 5.936], [7.099, 7.112, 5.575], [0.069, 5.983, 6.442], [5.285, 5.696, 3.507], [5.816, 5.82, 0.36], [0.389, 0.612, 0.059], [1.314, 4.379, 8.315], [9.884, 7.316, 4.192]], "N": [[9.897, 3.715, 9.356], [8.173, 8.102, 4.416], [4.069, 4.239, 3.611], [2.929, 2.526, 5.772], [4.301, 9.588, 8.536], [0.572, 6.126, 8.323], [0.718, 2.931, 4.165], [5.55, 1.174, 2.987], [2.753, 9.751, 6.458], [2.775, 0.851, 3.598], [2.164, 7.194, 0.533]], "O": [[9.784, 5.532, 4.381], [6.19, 0.253, 0.429], [5.618, 2.859, 5.337], [5.937, 8.039, 6.471], [0.153, 9.016, 0.76], [3.226, 6.695, 7.941], [0.317, 2.09, 6.785], [3.818, 2.457, 1.472], [7.001, 2.575, 1.125], [6.403, 5.366, 2.138], [7.977, 0.301, 2.402], [5.35, 5.191, 8.662], [9.869, 0.205, 4.15], [4.34, 7.079, 3.091], [4.202, 4.818, 6.316], [1.539, 8.643, 8.34], [8.032, 3.616, 4.534], [3.856, 9.72, 1.317], [0.987, 7.699, 2.896], [4.855, 0.496, 5.444], [9.138, 3.969, 2.221], [1.066, 4.431, 6.503], [0.631, 1.655, 1.539], [7.576, 3.238, 7.363], [8.192, 5.892, 6.53], [7.423, 0.771, 4.93], [1.903, 4.206, 1.756], [8.995, 0.993, 8.885], [7.501, 5.12, 9.921], [3.001, 4.114, 8.529], [1.875, 1.056, 9.052], [9.508, 6.473, 1.015], [0.591, 7.491, 5.81], [4.161, 5.195, 1.098], [5.129, 7.576, 0.442], [6.299, 5.637, 4.958]], "Si": [[1.875, 7.132, 8.807], [6.744, 1.084, 1.742], [3.959, 5.247, 7.862], [4.891, 9.204, 0.147], [0.683, 7.618, 1.33], [3.457, 3.994, 2.036], [5.98, 1.395, 4.622], [3.185, 0.889, 5.261], [2.622, 9.884, 8.166], [9.422, 4.042, 3.869], [8.32, 9.694, 3.92], [4.103, 3.655, 5.182], [1.238, 2.957, 5.761], [3.922, 1.053, 2.372]], "Sr": [[9.777, 9.555, 6.704], [5.642, 2.595, 8.834]]}}, "run_times": ["a learned potential's quench at 7 K/ps in LAMMPS, 4 melts to a run, 4 runs (398 to 403 atoms): 3,564 to 4,598 s each on 4 vCPUs (AMD EPYC, Intel Xeon).", "a learned potential's quench of 6 small cells in LAMMPS (81 atoms): 283 s on 4 vCPUs (AMD EPYC).", "r²SCAN relaxation, 6 runs (78 to 81 atoms): 17 to 56 s each on 16 vCPUs (AMD EPYC, Intel Xeon).", "r²SCAN single point, 6 runs (78 to 81 atoms): 6 to 8 s each on 16 vCPUs (AMD EPYC).", "HSE06 single point, 6 runs (78 to 81 atoms): 11 to 19 s each on 16 vCPUs (AMD EPYC)."]}